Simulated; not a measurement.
{"series": "Wet etching by HO₂⁻, keeping its O–O bond, with 3 further water molecules: Si(OH)–NHSiH₃, with OH or NHSiH₃ on the centre", "what_changes": "the number of NHSiH₃ groups on the centre", "about": "These values are gathered from the members' own records, and the series may have further members that aren't given here. A pair of members is compared in the methods that have both. The methods disagree on it if two put it in opposite orders, each by more than any stated margin, and it's otherwise too close to tell if one is within that margin. Signs are counted likewise. A percentage is null where the mean size is within the margin. Agreement between methods doesn't show that they're right.", "quantities": [{"quantity": "the free-energy barrier at 25 °C, in kJ/mol, as the largest rise from the separate reactants, their complex or an intermediate", "methods_and_checks": ["Each cluster is a free molecule, whose name gives the bond that breaks after a dash, or as atoms 1 and 2 of its SMILES, and one step's rate isn't a film's etch rate. The functionals' values are def2-TZVPD single points by PySCF 2.15.1, in SMD water unless another continuum is named, on B3LYP-D4's structures, which a learned potential proposed, and with B3LYP-D4's vibrations. Any CCSD(T) is Psi4 1.11's DLPNO, with MP2's correction to the basis limit and ωB97M-V's solvation. The separate reactants are the cluster alone, and the etchant with its waters, each at 1 mol/L but for water, which is pure. Every method's barrier is along the path whose top is the lowest found by ωB97M-V, though it may start from a minimum beside that path, and every method's highest free energy is on that same path, which needn't be the lowest by the other methods. These calculations missed their check against measurements. ωB97M-V's barriers are 13 kJ/mol (17%) off on average for molecules in water, and order 49 of 53 clearly different pairs rightly, but its differences are about as far off as the measured ones are large. Against films' etch rates it's 27 kJ/mol (30%) off for Si, Ge and their compounds, and 44 (54%) too low for metals' oxides. It orders only 24 of 35 clear pairs of films rightly, and wrongly makes nitride faster than silica in dilute HF, and Ge slower than Si in H₂O₂."], "members": [{"member": "Si(OH)₃–NHSiH₃", "note": "Associative.", "ωB97M-V": 52.3, "PBE0-D3(BJ)": 52.5, "r²SCAN-D4": 45.4, "LC-ωPBE-D3(BJ)": 54.5, "CCSD(T)": 55.4, "ωB97M-V in C-PCM": 55.4}, {"member": "Si(NHSiH₃)(OH)₂–NHSiH₃", "note": "Associative.", "ωB97M-V": 66.5, "PBE0-D3(BJ)": 61.2, "r²SCAN-D4": 53.9, "LC-ωPBE-D3(BJ)": 67.1, "ωB97M-V in C-PCM": 60.9}, {"member": "Si(NHSiH₃)₂(OH)–NHSiH₃", "note": "Associative.", "ωB97M-V": 60.0, "PBE0-D3(BJ)": 59.2, "r²SCAN-D4": 47.0, "LC-ωPBE-D3(BJ)": 63.8, "ωB97M-V in C-PCM": 59.2}], "agreement": {"margin": 4.0, "all methods": {"on_each_member's_sign": {"agree": 3, "disagree": 0}, "on_each_pair's_order": {"agree": 1, "disagree": 0, "too_close_to_tell": 2}}, "PBE0-D3(BJ) against ωB97M-V": {"on_each_member's_sign": {"agree": 3, "disagree": 0}, "on_each_pair's_order": {"agree": 2, "disagree": 0, "too_close_to_tell": 1}, "mean_difference": -1.97, "mean_absolute_difference_as_percent_of_the_mean_size": 3.5, "mean_absolute_difference_in_changes_between_members_as_percent_of_their_mean_size": 38.7}, "r²SCAN-D4 against ωB97M-V": {"on_each_member's_sign": {"agree": 3, "disagree": 0}, "on_each_pair's_order": {"agree": 2, "disagree": 0, "too_close_to_tell": 1}, "mean_difference": -10.8, "mean_absolute_difference_as_percent_of_the_mean_size": 18.2, "mean_absolute_difference_in_changes_between_members_as_percent_of_their_mean_size": 43.0}, "LC-ωPBE-D3(BJ) against ωB97M-V": {"on_each_member's_sign": {"agree": 3, "disagree": 0}, "on_each_pair's_order": {"agree": 2, "disagree": 0, "too_close_to_tell": 1}, "mean_difference": 2.2, "mean_absolute_difference_as_percent_of_the_mean_size": 3.7, "mean_absolute_difference_in_changes_between_members_as_percent_of_their_mean_size": 22.5}, "ωB97M-V in C-PCM against ωB97M-V": {"on_each_member's_sign": {"agree": 3, "disagree": 0}, "on_each_pair's_order": {"agree": 1, "disagree": 0, "too_close_to_tell": 2}, "mean_difference": -1.1, "mean_absolute_difference_as_percent_of_the_mean_size": 5.3, "mean_absolute_difference_in_changes_between_members_as_percent_of_their_mean_size": 61.3}}}, {"quantity": "the path's highest free energy above the separate reactants at 25 °C, in kJ/mol", "methods_and_checks": ["Each cluster is a free molecule, whose name gives the bond that breaks after a dash, or as atoms 1 and 2 of its SMILES, and one step's rate isn't a film's etch rate. The functionals' values are def2-TZVPD single points by PySCF 2.15.1, in SMD water unless another continuum is named, on B3LYP-D4's structures, which a learned potential proposed, and with B3LYP-D4's vibrations. Any CCSD(T) is Psi4 1.11's DLPNO, with MP2's correction to the basis limit and ωB97M-V's solvation. The separate reactants are the cluster alone, and the etchant with its waters, each at 1 mol/L but for water, which is pure. Every method's barrier is along the path whose top is the lowest found by ωB97M-V, though it may start from a minimum beside that path, and every method's highest free energy is on that same path, which needn't be the lowest by the other methods. These calculations missed their check against measurements. ωB97M-V's barriers are 13 kJ/mol (17%) off on average for molecules in water, and order 49 of 53 clearly different pairs rightly, but its differences are about as far off as the measured ones are large. Against films' etch rates it's 27 kJ/mol (30%) off for Si, Ge and their compounds, and 44 (54%) too low for metals' oxides. It orders only 24 of 35 clear pairs of films rightly, and wrongly makes nitride faster than silica in dilute HF, and Ge slower than Si in H₂O₂."], "members": [{"member": "Si(OH)₃–NHSiH₃", "ωB97M-V": 52.3, "PBE0-D3(BJ)": 47.2, "r²SCAN-D4": 38.2, "LC-ωPBE-D3(BJ)": 54.5, "CCSD(T)": 55.4, "ωB97M-V in C-PCM": 50.7}, {"member": "Si(NHSiH₃)(OH)₂–NHSiH₃", "ωB97M-V": 66.5, "PBE0-D3(BJ)": 61.0, "r²SCAN-D4": 51.5, "LC-ωPBE-D3(BJ)": 67.1, "ωB97M-V in C-PCM": 60.9}, {"member": "Si(NHSiH₃)₂(OH)–NHSiH₃", "ωB97M-V": 60.0, "PBE0-D3(BJ)": 59.2, "r²SCAN-D4": 45.9, "LC-ωPBE-D3(BJ)": 63.8, "ωB97M-V in C-PCM": 59.2}], "agreement": {"margin": 4.0, "all methods": {"on_each_member's_sign": {"agree": 3, "disagree": 0}, "on_each_pair's_order": {"agree": 2, "disagree": 0, "too_close_to_tell": 1}}, "PBE0-D3(BJ) against ωB97M-V": {"on_each_member's_sign": {"agree": 3, "disagree": 0}, "on_each_pair's_order": {"agree": 2, "disagree": 0, "too_close_to_tell": 1}, "mean_difference": -3.8, "mean_absolute_difference_as_percent_of_the_mean_size": 6.4, "mean_absolute_difference_in_changes_between_members_as_percent_of_their_mean_size": 33.1}, "r²SCAN-D4 against ωB97M-V": {"on_each_member's_sign": {"agree": 3, "disagree": 0}, "on_each_pair's_order": {"agree": 3, "disagree": 0}, "mean_difference": -14.4, "mean_absolute_difference_as_percent_of_the_mean_size": 24.2, "mean_absolute_difference_in_changes_between_members_as_percent_of_their_mean_size": 6.3}, "LC-ωPBE-D3(BJ) against ωB97M-V": {"on_each_member's_sign": {"agree": 3, "disagree": 0}, "on_each_pair's_order": {"agree": 2, "disagree": 0, "too_close_to_tell": 1}, "mean_difference": 2.2, "mean_absolute_difference_as_percent_of_the_mean_size": 3.7, "mean_absolute_difference_in_changes_between_members_as_percent_of_their_mean_size": 22.5}, "ωB97M-V in C-PCM against ωB97M-V": {"on_each_member's_sign": {"agree": 3, "disagree": 0}, "on_each_pair's_order": {"agree": 2, "disagree": 0, "too_close_to_tell": 1}, "mean_difference": -2.67, "mean_absolute_difference_as_percent_of_the_mean_size": 4.5, "mean_absolute_difference_in_changes_between_members_as_percent_of_their_mean_size": 33.8}}}]}